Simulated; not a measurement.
{"material": "Ia-3 Lu₂O₃(100) on P6₃mc AlN(11-20)", "family": "junctions of semiconductors and insulators", "design": {"substrate": "AlN", "film": "Lu2O3", "fit": 1}, "method": "One abrupt interface between two stoichiometric slabs in vacuum, at 0 K, with the film strained to the substrate. Indices are on the axes of each space group's standard setting. Each crystal was relaxed beforehand in r²SCAN+rVV10 in VASP. The learned potential PET-MAD ranked its faces and endings, and with D3 chose the arrangement, and but for magnetic metals and some other magnets set the film's thinning and inner displacements and each slab's far face, which DFT holds as they are. r²SCAN+rVV10 in our DFT code (PAW, 480 eV, dipole correction) relaxed up to 6 Å on each side of the interface, and the same atoms of each slab alone, for up to three pairs of endings. The values are those of the pair with the highest work of separation less the cost of its two cuts, which is the potential's less what the bare slabs gain in DFT. Band edges are those of the unstrained bulk crystals in HSE06, plus any spin–orbit shift from r²SCAN in VASP, lined up by the atoms' potentials in each slab's middle, and followed to the interface along any field there.", "check_against_measurements": {"summary": "The valence offsets were compared with published measurements on 103 pairs, whatever face was measured, and the conduction offsets on 40, many of them derived from measured gaps. They were 0.91 and 0.93 eV off (root mean square). Half of the valence offsets were within 0.38 eV, but 19 missed by over 1 eV, and the worst by 3.9 eV. Sorted afterwards, those with a face that is said to be made neutral by a partly filled plane, or with a warning of a field, did no better than predicting no change, and those with a gap of over 6 eV were about 1.2 eV off. The work and the dipole are unchecked. About a fifth of the library was added after this comparison: most of its magnets, ordered alloys and semimetals, every crystal of over 24 atoms, and those with Pr, Nd or a noble gas.", "properties": {"valence offset": {"bar": "missed, with a mean error in a change of 0.92 eV, against a bar of 0.35 and 1.76 for predicting no change", "least_change_taken_as_resolved": "0.95 eV"}, "conduction offset": {"bar": "missed, with a mean error in a change of 0.70 eV, against a bar of 0.35 and 1.42 for predicting no change", "least_change_taken_as_resolved": "0.95 eV"}}}, "warnings": ["The 4f electrons of Lu are held in the core, as for a trivalent atom, by pslibrary's PAW files with an added f projector that was set by agreement with VASP.", "Only those faces of Lu₂O₃ that have small cells were tried, so it may have one of lower energy.", "Nothing tests how far the two crystals would react in time, or whether this interface could be grown. Other faces, endings or oxygen contents can give very different values."], "caution": "Some of these results are doubtful; see the notes after them.", "substrate": {"formula": "AlN", "space_group": "P6_3mc", "face": "(11-20)", "cells_in_the_ending": 1, "outer_planes_before_relaxing": "Al₂N₂, Al₂N₂ at 1.6 Å", "on_the_relaxed_bare_face": "each element's outermost atom lies at a depth of 0.0 Å for N and 0.2 Å for Al", "hse06_gap_eV": 5.64, "r2scan_rvv10_gap_without_spin_orbit_coupling_eV": 4.88, "spin_orbit_coupling_included": false, "bare_ionisation_energy_eV": 6.85, "bare_electron_affinity_eV": 1.2}, "film": {"formula": "Lu2O3", "space_group": "Ia-3", "face": "(100)", "cells_in_the_ending": 1, "outer_planes_before_relaxing": "O₂, Lu₂ at 1.2 Å, Lu₂ at 1.6 Å, O₆ at 2.4 Å (the cut goes through a plane of O₈, and leaves it partly filled, with O₂)", "on_the_relaxed_bare_face": "each element's outermost atom lies at a depth of 0.0 Å for O and 1.2 Å for Lu", "note": "The lattice lengths are the unstrained crystal's, and the bare levels the strained film's.", "hse06_gap_eV": 5.72, "r2scan_rvv10_gap_without_spin_orbit_coupling_eV": 4.64, "spin_orbit_coupling_included": true, "bare_ionisation_energy_eV": 6.09, "bare_electron_affinity_eV": 0.38}, "fit": "1 cell of Lu₂O₃(100) on 4 of AlN(11-20), with [010] along [0001], in 106.8 Å² and 352 atoms; the film is strained by +4.9% and −2.9% in the plane and −0.8% along its normal", "values": {"valence_offset_eV": -0.37, "conduction_offset_eV": -0.3, "work_of_separation_J_per_m2": 1.53, "shortest_distance_across_A": 1.74, "interface_dipole_eV": -1.13, "alignment": "staggered (type II), with the lower conduction edge in Lu₂O₃ and the higher valence edge in AlN"}, "standard_errors": {"work_of_separation_J_per_m2": 0.03, "interface_dipole_eV": 0.1}, "definitions": {"valence_offset_eV": "The film's valence edge less the substrate's.", "conduction_offset_eV": "The film's conduction edge less the substrate's.", "work_of_separation_J_per_m2": "The energy to part the interface into two relaxed slabs, with the film still strained.", "shortest_distance_across_A": "The shortest distance between an atom of the substrate and one of the film.", "interface_dipole_eV": "How far joining raises the film's levels against the substrate's, from where a common vacuum level puts them.", "standard_errors": "Rough allowances for tied endings, a field in a slab, charge in r²SCAN's bands or a semimetal's gap on the k-mesh. They aren't statistical, and leave out the method's own error."}, "search": ["the learned potential PET-MAD, with D3's dispersion, relaxed 30 placings of 2 pairs of endings, and has a work of separation of 1.55 J/m² for this one", "AlN ends, before relaxing and in one cell of its face, in Al₂N₂, Al₂N₂ at 1.6 Å", "Lu₂O₃ ends, before relaxing and in one cell of its face, in O₂, Lu₂ at 1.2 Å, Lu₂ at 1.6 Å, O₆ at 2.4 Å (the cut goes through a plane of O₈, and leaves it partly filled, with O₂)"], "other_endings": ["in the same DFT with Lu₂O₃ ending in O, Lu₂ at 1.2 Å, Lu₂ at 1.6 Å, O₇ at 2.4 Å (the cut goes through a plane of O₈, and leaves it partly filled, with O), which ranks 0.02 J/m² behind: valence offset −0.36 eV, conduction offset −0.29 eV, dipole −1.32 eV and work of separation 1.59 J/m², with a bare ionisation energy of 5.89 eV for Lu₂O₃ and O–Al nearest across (its joined cell's furthest atom, of O, moved 1.61 Å; less sure, for states deep in a bare slab's gap and a rearranged joined cell)", "another pair of endings ties with the first, in this ranking or in the potential's alone, so its values could have come first"], "bonding": "shortest distance across 1.74 Å (O–Al, the film's atom first); contacts within 1.17 times their covalent radii and 0.7 Å of both atoms' shortest: O–Al 1.9 per nm² at 1.74–1.76 Å, Lu–N 3.7 per nm² at 2.28–2.38 Å", "structure": {"cell_A": [[9.944, 0.0, 0.0], [0.0, 10.744, 0.0], [0.0, 0.0, 53.76]], "symbols": "Al Al N N Al Al N N Al Al N N Al Al N N Al Al N N Al Al N N Al Al N N Al Al N N Al Al N N Al Al N N Al Al N N Al Al N N Al Al N N Al Al N N Al Al N N Al Al N N Al Al N N Al Al N N Al Al N N Al Al N N Al Al N N Al Al N N Al Al N N Al Al N N Al Al N N Al Al N N Al Al N N Al Al N N Al Al N N Al Al N N Al Al N N Al Al N N Al Al N N Al Al N N Al Al N N Al Al N N Al Al N N Al Al N N Al Al N N Al Al N N Al Al N N Al Al N N Al Al N N Al Al N N Al Al N N Al Al N N Al Al N N Al Al N N O O Lu Lu Lu Lu O O O O O O O O O O Lu Lu Lu Lu Lu Lu Lu Lu O O O O O O O O O O O O Lu Lu Lu Lu Lu Lu Lu Lu O O O O O O O O O O O O Lu Lu Lu Lu Lu Lu Lu Lu O O O O O O O O O O O O Lu Lu Lu Lu Lu Lu Lu Lu O O O O O O O O O O O O Lu Lu Lu Lu Lu Lu Lu Lu O O O O O O O O O O O O Lu Lu Lu Lu Lu Lu Lu Lu O O O O O O O O O O O O Lu Lu Lu Lu Lu Lu Lu Lu O O O O O O O O O O Lu Lu Lu Lu O O", "substrate_atoms": 192, "positions_from_the_learned_potential_A": [[4.87, 0.73, 6.84], [2.38, 4.64, 6.83], [3.11, 0.9, 6.67], [0.62, 4.48, 6.67], [4.97, 3.57, 8.15], [2.49, 1.8, 8.15], [3.08, 3.58, 8.18], [0.59, 1.79, 8.19], [4.96, 0.89, 9.76], [2.48, 4.48, 9.76], [3.06, 0.91, 9.74], [0.58, 4.47, 9.74], [4.96, 3.58, 11.3], [2.48, 1.79, 11.3], [3.07, 3.58, 11.29], [0.58, 1.79, 11.29], [4.96, 0.9, 12.84], [2.48, 4.48, 12.84], [3.07, 0.9, 12.84], [0.58, 4.48, 12.84], [4.96, 3.58, 14.39], [2.48, 1.79, 14.39], [3.07, 3.58, 14.39], [0.58, 1.79, 14.39], [4.96, 0.9, 15.94], [2.48, 4.48, 15.94], [3.07, 0.9, 15.94], [0.58, 4.48, 15.94], [4.96, 3.58, 17.49], [2.48, 1.79, 17.49], [3.07, 3.58, 17.49], [0.58, 1.79, 17.49], [4.96, 0.89, 19.03], [2.48, 4.48, 19.04], [3.07, 0.89, 19.05], [0.58, 4.48, 19.04], [4.95, 3.59, 20.57], [2.48, 1.78, 20.57], [3.06, 3.58, 20.6], [0.58, 1.8, 20.6], [4.95, 0.88, 22.17], [2.47, 4.51, 22.17], [3.05, 0.85, 22.17], [0.56, 4.49, 22.12], [4.79, 3.41, 23.46], [2.36, 1.93, 23.46], [3.04, 3.55, 23.65], [0.56, 1.83, 23.7], [4.87, 6.11, 6.84], [2.38, 10.01, 6.83], [3.11, 6.27, 6.67], [0.62, 9.85, 6.67], [4.97, 8.94, 8.15], [2.49, 7.18, 8.15], [3.08, 8.95, 8.18], [0.59, 7.16, 8.19], [4.96, 6.26, 9.76], [2.48, 9.85, 9.76], [3.06, 6.28, 9.74], [0.58, 9.84, 9.74], [4.96, 8.95, 11.3], [2.48, 7.17, 11.3], [3.07, 8.95, 11.29], [0.58, 7.16, 11.29], [4.96, 6.27, 12.84], [2.48, 9.85, 12.84], [3.07, 6.27, 12.84], [0.58, 9.85, 12.84], [4.96, 8.95, 14.39], [2.48, 7.16, 14.39], [3.07, 8.95, 14.39], [0.58, 7.16, 14.39], [4.96, 6.27, 15.94], [2.48, 9.85, 15.94], [3.07, 6.27, 15.94], [0.58, 9.85, 15.94], [4.96, 8.95, 17.49], [2.48, 7.16, 17.49], [3.07, 8.95, 17.49], [0.58, 7.16, 17.49], [4.95, 6.27, 19.05], [2.48, 9.83, 19.06], [3.06, 6.27, 19.06], [0.59, 9.85, 19.03], [4.96, 8.95, 20.56], [2.48, 7.16, 20.64], [3.08, 8.95, 20.63], [0.58, 7.15, 20.57], [4.95, 6.27, 22.19], [2.45, 9.78, 22.25], [3.07, 6.26, 22.21], [0.59, 9.85, 22.08], [4.93, 8.83, 23.43], [2.35, 7.06, 23.86], [3.17, 8.86, 23.77], [0.55, 7.18, 23.63], [9.84, 0.73, 6.84], [7.36, 4.64, 6.83], [8.08, 0.9, 6.67], [5.59, 4.48, 6.67], [0.0, 3.57, 8.15], [7.46, 1.8, 8.15], [8.05, 3.58, 8.18], [5.56, 1.79, 8.19], [9.93, 0.89, 9.76], [7.45, 4.48, 9.76], [8.03, 0.91, 9.74], [5.55, 4.47, 9.74], [9.94, 3.58, 11.3], [7.45, 1.79, 11.3], [8.04, 3.58, 11.29], [5.55, 1.79, 11.29], [9.94, 0.9, 12.84], [7.45, 4.48, 12.84], [8.04, 0.9, 12.84], [5.55, 4.48, 12.84], [9.94, 3.58, 14.39], [7.45, 1.79, 14.39], [8.04, 3.58, 14.39], [5.55, 1.79, 14.39], [9.94, 0.9, 15.94], [7.45, 4.48, 15.94], [8.04, 0.9, 15.94], [5.55, 4.48, 15.94], [9.94, 3.58, 17.49], [7.45, 1.79, 17.49], [8.04, 3.58, 17.49], [5.55, 1.79, 17.49], [0.0, 0.89, 19.04], [7.45, 4.49, 19.04], [8.04, 0.9, 19.04], [5.55, 4.48, 19.05], [9.93, 3.58, 20.56], [7.44, 1.8, 20.54], [8.02, 3.6, 20.62], [5.54, 1.79, 20.6], [0.02, 0.86, 22.14], [7.44, 4.53, 22.17], [8.07, 0.93, 22.12], [5.55, 4.49, 22.18], [9.85, 3.49, 23.47], [7.31, 1.97, 23.39], [8.05, 3.61, 23.76], [5.58, 1.82, 23.64], [9.84, 6.11, 6.84], [7.36, 10.01, 6.83], [8.08, 6.27, 6.67], [5.59, 9.85, 6.67], [0.0, 8.94, 8.15], [7.46, 7.18, 8.15], [8.05, 8.95, 8.18], [5.56, 7.16, 8.19], [9.93, 6.26, 9.76], [7.45, 9.85, 9.76], [8.03, 6.28, 9.74], [5.55, 9.84, 9.74], [9.94, 8.95, 11.3], [7.45, 7.17, 11.3], [8.04, 8.95, 11.29], [5.55, 7.16, 11.29], [9.94, 6.27, 12.84], [7.45, 9.85, 12.84], [8.04, 6.27, 12.84], [5.55, 9.85, 12.84], [9.94, 8.95, 14.39], [7.45, 7.16, 14.39], [8.04, 8.95, 14.39], [5.55, 7.16, 14.39], [9.94, 6.27, 15.94], [7.45, 9.85, 15.94], [8.04, 6.27, 15.94], [5.55, 9.85, 15.94], [9.94, 8.95, 17.49], [7.45, 7.16, 17.49], [8.04, 8.95, 17.49], [5.55, 7.16, 17.49], [9.94, 6.27, 19.04], [7.45, 9.85, 19.03], [8.04, 6.26, 19.04], [5.56, 9.85, 19.04], [0.0, 8.94, 20.57], [7.45, 7.18, 20.57], [8.04, 8.97, 20.57], [5.55, 7.16, 20.62], [0.01, 6.31, 22.16], [7.5, 9.88, 22.15], [8.04, 6.28, 22.14], [5.59, 9.87, 22.11], [9.93, 8.91, 23.67], [7.48, 7.4, 23.5], [8.09, 9.05, 23.64], [5.67, 7.18, 23.7], [3.85, 2.83, 47.09], [1.36, 5.28, 47.09], [0.12, 6.22, 45.87], [5.1, 1.89, 45.87], [7.58, 9.43, 45.51], [2.61, 4.06, 45.99], [5.87, 10.72, 45.13], [1.17, 2.72, 44.85], [4.05, 5.39, 44.85], [9.29, 8.14, 45.13], [6.57, 2.92, 44.81], [8.6, 5.19, 44.82], [1.3, 5.61, 44.25], [8.63, 10.72, 44.33], [3.92, 2.5, 44.26], [6.53, 8.13, 44.33], [5.18, 4.11, 43.59], [0.03, 4.0, 43.6], [9.93, 9.33, 43.38], [5.22, 9.53, 43.38], [7.86, 6.65, 43.49], [2.24, 1.6, 43.44], [7.3, 1.46, 43.49], [2.98, 6.52, 43.44], [8.79, 2.53, 42.45], [1.44, 7.95, 42.49], [6.37, 5.58, 42.45], [3.78, 0.16, 42.49], [8.61, 8.3, 42.12], [6.55, 10.55, 42.12], [3.67, 5.12, 42.05], [1.54, 2.99, 42.05], [4.17, 8.03, 42.19], [9.09, 5.44, 41.99], [6.07, 2.67, 41.99], [1.05, 0.08, 42.19], [2.61, 9.43, 41.3], [7.58, 4.05, 41.23], [0.11, 1.71, 40.9], [5.08, 1.06, 40.91], [5.1, 6.4, 40.9], [0.13, 7.05, 40.91], [2.61, 4.05, 40.53], [7.58, 9.43, 40.53], [1.07, 5.45, 39.77], [6.03, 8.03, 39.77], [9.13, 0.08, 39.77], [4.14, 2.66, 39.77], [6.54, 5.13, 39.67], [8.62, 2.97, 39.67], [1.57, 8.33, 39.66], [3.64, 10.52, 39.67], [6.39, 0.17, 39.31], [3.82, 5.55, 39.31], [8.78, 7.93, 39.31], [1.4, 2.55, 39.31], [0.12, 9.43, 38.34], [5.1, 9.43, 38.34], [5.09, 4.05, 38.34], [0.12, 4.05, 38.34], [2.94, 1.38, 38.34], [7.25, 6.73, 38.34], [2.28, 6.73, 38.34], [7.91, 1.38, 38.34], [3.81, 7.93, 37.37], [6.37, 2.55, 37.37], [1.41, 0.17, 37.37], [8.79, 5.55, 37.37], [3.65, 2.98, 37.01], [1.57, 5.13, 37.01], [8.61, 10.52, 37.01], [6.55, 8.32, 37.01], [9.12, 2.66, 36.9], [4.15, 0.08, 36.9], [1.06, 8.03, 36.9], [6.04, 5.45, 36.9], [7.58, 4.05, 36.14], [2.61, 9.42, 36.15], [5.09, 7.08, 35.8], [0.13, 6.4, 35.79], [0.13, 1.02, 35.8], [5.09, 1.71, 35.79], [7.58, 9.42, 35.45], [2.61, 4.05, 35.44], [6.04, 0.08, 34.69], [1.06, 2.66, 34.69], [4.15, 5.45, 34.69], [9.12, 8.03, 34.69], [1.57, 10.5, 34.59], [3.65, 8.35, 34.59], [6.55, 2.95, 34.58], [8.62, 5.15, 34.58], [1.41, 5.54, 34.23], [8.79, 0.18, 34.23], [3.8, 2.56, 34.23], [6.37, 7.92, 34.23], [5.09, 4.05, 33.26], [0.12, 4.05, 33.25], [0.12, 9.42, 33.26], [5.09, 9.42, 33.26], [7.91, 6.75, 33.26], [2.28, 1.36, 33.26], [7.25, 1.36, 33.26], [2.94, 6.75, 33.26], [8.78, 2.56, 32.29], [1.4, 7.92, 32.28], [6.38, 5.55, 32.29], [3.82, 0.18, 32.28], [8.62, 8.35, 31.93], [6.54, 10.5, 31.93], [3.64, 5.15, 31.93], [1.57, 2.95, 31.93], [4.14, 8.03, 31.82], [9.12, 5.45, 31.82], [6.03, 2.66, 31.82], [1.07, 0.08, 31.82], [2.6, 9.4, 31.02], [7.58, 4.07, 31.09], [0.13, 1.68, 30.71], [5.07, 1.02, 30.71], [5.07, 6.45, 30.65], [0.14, 7.08, 30.67], [2.6, 4.07, 30.29], [7.54, 9.41, 30.37], [1.05, 5.44, 29.39], [6.04, 8.04, 29.55], [9.07, 0.08, 29.68], [4.14, 2.65, 29.45], [6.58, 5.18, 29.49], [8.59, 2.95, 29.53], [1.58, 8.29, 29.5], [3.63, 10.52, 29.51], [6.34, 0.19, 29.17], [3.8, 5.54, 29.05], [8.77, 7.9, 29.16], [1.42, 2.56, 29.1], [0.02, 9.41, 28.12], [5.23, 9.48, 27.92], [5.27, 4.1, 28.28], [9.89, 3.96, 28.24], [2.98, 1.19, 28.15], [7.33, 6.79, 28.05], [2.19, 6.85, 27.93], [7.81, 1.32, 28.18], [3.76, 8.09, 27.28], [6.45, 2.68, 27.24], [1.33, 0.24, 27.22], [8.67, 5.34, 27.17], [8.5, 10.55, 26.92], [6.41, 8.13, 26.73], [9.18, 2.65, 26.66], [4.02, 0.07, 26.69], [1.0, 8.11, 26.83], [5.92, 5.27, 26.6], [7.57, 3.98, 26.02], [2.48, 9.41, 25.95], [4.91, 6.9, 25.81], [9.87, 0.81, 25.74], [0.81, 9.96, 24.78], [2.91, 6.39, 25.4]], "relaxed_positions_A": [[4.87, 0.73, 6.84], [2.38, 4.64, 6.83], [3.11, 0.9, 6.67], [0.62, 4.48, 6.67], [4.97, 3.57, 8.15], [2.49, 1.8, 8.15], [3.08, 3.58, 8.18], [0.59, 1.79, 8.19], [4.96, 0.89, 9.76], [2.48, 4.48, 9.76], [3.06, 0.91, 9.74], [0.58, 4.47, 9.74], [4.96, 3.58, 11.3], [2.48, 1.79, 11.3], [3.07, 3.58, 11.29], [0.58, 1.79, 11.29], [4.96, 0.9, 12.84], [2.48, 4.48, 12.84], [3.07, 0.9, 12.84], [0.58, 4.48, 12.84], [4.96, 3.58, 14.39], [2.48, 1.79, 14.39], [3.07, 3.58, 14.39], [0.58, 1.79, 14.39], [4.96, 0.9, 15.94], [2.48, 4.48, 15.94], [3.07, 0.9, 15.94], [0.58, 4.48, 15.94], [4.96, 3.58, 17.49], [2.48, 1.79, 17.49], [3.07, 3.58, 17.49], [0.58, 1.79, 17.49], [4.96, 0.89, 19.04], [2.48, 4.48, 19.05], [3.07, 0.89, 19.05], [0.58, 4.48, 19.04], [4.96, 3.58, 20.59], [2.48, 1.78, 20.59], [3.06, 3.58, 20.61], [0.59, 1.8, 20.6], [4.96, 0.88, 22.18], [2.48, 4.5, 22.2], [3.07, 0.85, 22.17], [0.58, 4.5, 22.13], [4.82, 3.41, 23.51], [2.37, 1.91, 23.49], [3.06, 3.54, 23.68], [0.57, 1.84, 23.69], [4.87, 6.11, 6.84], [2.38, 10.01, 6.83], [3.11, 6.27, 6.67], [0.62, 9.85, 6.67], [4.97, 8.94, 8.15], [2.49, 7.18, 8.15], [3.08, 8.95, 8.18], [0.59, 7.16, 8.19], [4.96, 6.26, 9.76], [2.48, 9.85, 9.76], [3.06, 6.28, 9.74], [0.58, 9.84, 9.74], [4.96, 8.95, 11.3], [2.48, 7.17, 11.3], [3.07, 8.95, 11.29], [0.58, 7.16, 11.29], [4.96, 6.27, 12.84], [2.48, 9.85, 12.84], [3.07, 6.27, 12.84], [0.58, 9.85, 12.84], [4.96, 8.95, 14.39], [2.48, 7.16, 14.39], [3.07, 8.95, 14.39], [0.58, 7.16, 14.39], [4.96, 6.27, 15.94], [2.48, 9.85, 15.94], [3.07, 6.27, 15.94], [0.58, 9.85, 15.94], [4.96, 8.95, 17.49], [2.48, 7.16, 17.49], [3.07, 8.95, 17.49], [0.58, 7.16, 17.49], [4.96, 6.27, 19.06], [2.48, 9.83, 19.07], [3.07, 6.27, 19.06], [0.59, 9.85, 19.03], [4.97, 8.95, 20.57], [2.48, 7.15, 20.65], [3.08, 8.95, 20.63], [0.59, 7.15, 20.58], [4.96, 6.27, 22.22], [2.47, 9.77, 22.27], [3.08, 6.26, 22.22], [0.61, 9.85, 22.09], [4.97, 8.84, 23.46], [2.38, 7.05, 23.89], [3.21, 8.85, 23.78], [0.58, 7.2, 23.64], [9.84, 0.73, 6.84], [7.36, 4.64, 6.83], [8.08, 0.9, 6.67], [5.59, 4.48, 6.67], [0.0, 3.57, 8.15], [7.46, 1.8, 8.15], [8.05, 3.58, 8.18], [5.56, 1.79, 8.19], [9.93, 0.89, 9.76], [7.45, 4.48, 9.76], [8.03, 0.91, 9.74], [5.55, 4.47, 9.74], [9.94, 3.58, 11.3], [7.45, 1.79, 11.3], [8.04, 3.58, 11.29], [5.55, 1.79, 11.29], [9.94, 0.9, 12.84], [7.45, 4.48, 12.84], [8.04, 0.9, 12.84], [5.55, 4.48, 12.84], [9.94, 3.58, 14.39], [7.45, 1.79, 14.39], [8.04, 3.58, 14.39], [5.55, 1.79, 14.39], [9.94, 0.9, 15.94], [7.45, 4.48, 15.94], [8.04, 0.9, 15.94], [5.55, 4.48, 15.94], [9.94, 3.58, 17.49], [7.45, 1.79, 17.49], [8.04, 3.58, 17.49], [5.55, 1.79, 17.49], [0.0, 0.89, 19.05], [7.45, 4.48, 19.05], [8.04, 0.9, 19.04], [5.55, 4.48, 19.05], [9.94, 3.59, 20.58], [7.45, 1.8, 20.56], [8.03, 3.6, 20.63], [5.54, 1.79, 20.6], [0.03, 0.85, 22.15], [7.45, 4.53, 22.19], [8.08, 0.93, 22.12], [5.56, 4.48, 22.19], [9.87, 3.51, 23.5], [7.34, 1.95, 23.44], [8.06, 3.61, 23.77], [5.59, 1.81, 23.66], [9.84, 6.11, 6.84], [7.36, 10.01, 6.83], [8.08, 6.27, 6.67], [5.59, 9.85, 6.67], [0.0, 8.94, 8.15], [7.46, 7.18, 8.15], [8.05, 8.95, 8.18], [5.56, 7.16, 8.19], [9.93, 6.26, 9.76], [7.45, 9.85, 9.76], [8.03, 6.28, 9.74], [5.55, 9.84, 9.74], [9.94, 8.95, 11.3], [7.45, 7.17, 11.3], [8.04, 8.95, 11.29], [5.55, 7.16, 11.29], [9.94, 6.27, 12.84], [7.45, 9.85, 12.84], [8.04, 6.27, 12.84], [5.55, 9.85, 12.84], [9.94, 8.95, 14.39], [7.45, 7.16, 14.39], [8.04, 8.95, 14.39], [5.55, 7.16, 14.39], [9.94, 6.27, 15.94], [7.45, 9.85, 15.94], [8.04, 6.27, 15.94], [5.55, 9.85, 15.94], [9.94, 8.95, 17.49], [7.45, 7.16, 17.49], [8.04, 8.95, 17.49], [5.55, 7.16, 17.49], [9.94, 6.27, 19.05], [7.46, 9.85, 19.04], [8.04, 6.27, 19.05], [5.56, 9.85, 19.04], [0.01, 8.94, 20.59], [7.46, 7.18, 20.59], [8.05, 8.96, 20.58], [5.56, 7.15, 20.63], [0.02, 6.32, 22.19], [7.51, 9.87, 22.17], [8.05, 6.28, 22.15], [5.6, 9.87, 22.11], [9.96, 8.93, 23.7], [7.51, 7.39, 23.54], [8.11, 9.04, 23.66], [5.69, 7.18, 23.72], [3.91, 2.84, 47.03], [1.43, 5.3, 47.03], [0.19, 6.24, 45.8], [5.16, 1.91, 45.8], [7.64, 9.44, 45.44], [2.67, 4.07, 45.92], [5.93, 10.73, 45.06], [1.24, 2.73, 44.78], [4.11, 5.4, 44.78], [9.36, 8.15, 45.06], [6.63, 2.94, 44.74], [8.66, 5.2, 44.75], [1.36, 5.62, 44.19], [8.7, 10.74, 44.26], [3.98, 2.51, 44.19], [6.59, 8.14, 44.27], [5.24, 4.12, 43.52], [0.1, 4.02, 43.53], [10.0, 9.34, 43.31], [5.29, 9.54, 43.32], [7.92, 6.66, 43.43], [2.3, 1.61, 43.37], [7.37, 1.47, 43.42], [3.04, 6.53, 43.37], [8.85, 2.54, 42.38], [1.5, 7.96, 42.42], [6.44, 5.59, 42.38], [3.85, 0.17, 42.42], [8.68, 8.31, 42.05], [6.61, 10.56, 42.05], [3.73, 5.13, 41.99], [1.61, 3.0, 41.99], [4.23, 8.05, 42.12], [9.16, 5.45, 41.92], [6.13, 2.68, 41.92], [1.11, 0.09, 42.12], [2.67, 9.44, 41.23], [7.64, 4.07, 41.16], [0.18, 1.72, 40.83], [5.15, 1.07, 40.84], [5.16, 6.41, 40.83], [0.2, 7.06, 40.85], [2.67, 4.06, 40.46], [7.64, 9.44, 40.46], [1.14, 5.46, 39.71], [6.1, 8.04, 39.7], [9.19, 0.09, 39.7], [4.21, 2.67, 39.7], [6.61, 5.14, 39.6], [8.68, 2.99, 39.6], [1.64, 8.34, 39.6], [3.71, 10.54, 39.6], [6.45, 0.18, 39.24], [3.89, 5.56, 39.24], [8.84, 7.94, 39.24], [1.46, 2.56, 39.24], [0.19, 9.44, 38.27], [5.16, 9.44, 38.27], [5.16, 4.06, 38.27], [0.19, 4.06, 38.27], [3.0, 1.39, 38.27], [7.32, 6.74, 38.27], [2.35, 6.74, 38.27], [7.97, 1.39, 38.27], [3.87, 7.94, 37.3], [6.43, 2.56, 37.3], [1.48, 0.19, 37.3], [8.86, 5.56, 37.3], [3.71, 2.99, 36.94], [1.63, 5.14, 36.94], [8.68, 10.53, 36.94], [6.61, 8.34, 36.94], [9.18, 2.67, 36.83], [4.22, 0.09, 36.83], [1.12, 8.04, 36.83], [6.11, 5.46, 36.83], [7.64, 4.06, 36.07], [2.67, 9.44, 36.08], [5.15, 7.09, 35.73], [0.19, 6.41, 35.73], [0.19, 1.04, 35.73], [5.15, 1.72, 35.73], [7.64, 9.43, 35.39], [2.67, 4.07, 35.38], [6.11, 0.09, 34.62], [1.12, 2.67, 34.62], [4.22, 5.46, 34.62], [9.18, 8.04, 34.62], [1.63, 10.51, 34.52], [3.71, 8.36, 34.52], [6.61, 2.97, 34.51], [8.68, 5.16, 34.52], [1.48, 5.56, 34.16], [8.86, 0.19, 34.16], [3.87, 2.57, 34.16], [6.43, 7.93, 34.16], [5.16, 4.06, 33.19], [0.19, 4.06, 33.19], [0.19, 9.44, 33.19], [5.16, 9.43, 33.19], [7.97, 6.76, 33.19], [2.35, 1.37, 33.19], [7.32, 1.37, 33.19], [3.0, 6.76, 33.19], [8.84, 2.57, 32.22], [1.46, 7.94, 32.22], [6.45, 5.56, 32.22], [3.88, 0.19, 32.22], [8.68, 8.36, 31.86], [6.6, 10.51, 31.86], [3.7, 5.16, 31.86], [1.64, 2.96, 31.86], [4.21, 8.04, 31.75], [9.19, 5.46, 31.75], [6.1, 2.67, 31.75], [1.13, 0.09, 31.75], [2.66, 9.41, 30.99], [7.64, 4.08, 31.05], [0.19, 1.7, 30.66], [5.15, 1.02, 30.66], [5.13, 6.44, 30.62], [0.19, 7.1, 30.63], [2.66, 4.08, 30.24], [7.6, 9.42, 30.32], [1.13, 5.46, 29.36], [6.1, 8.04, 29.52], [9.12, 0.1, 29.65], [4.19, 2.66, 29.41], [6.63, 5.19, 29.47], [8.67, 2.97, 29.5], [1.61, 8.32, 29.48], [3.71, 10.52, 29.48], [6.4, 0.19, 29.13], [3.87, 5.55, 29.01], [8.82, 7.93, 29.12], [1.48, 2.58, 29.06], [0.08, 9.42, 28.12], [5.26, 9.48, 27.92], [5.33, 4.11, 28.26], [9.96, 3.97, 28.22], [3.04, 1.19, 28.15], [7.37, 6.8, 28.06], [2.25, 6.89, 27.94], [7.88, 1.34, 28.18], [3.8, 8.12, 27.27], [6.55, 2.72, 27.27], [1.41, 0.23, 27.23], [8.71, 5.35, 27.21], [8.6, 10.59, 26.92], [6.43, 8.12, 26.74], [9.27, 2.69, 26.63], [4.07, 0.08, 26.69], [1.07, 8.15, 26.84], [5.96, 5.27, 26.57], [7.64, 4.0, 26.05], [2.53, 9.44, 25.97], [4.93, 6.89, 25.85], [9.97, 0.84, 25.78], [0.87, 10.0, 24.77], [2.94, 6.37, 25.41]], "largest_force_eV_per_A": 0.026}, "notes_on_the_results": {"known_limit": "Where our DFT code holds a lanthanide's 4f shell in the core, it uses pslibrary's PAW files with an added f projector. That projector was set by agreement with VASP, so a repeat in VASP isn't wholly independent. ", "warnings": ["Alone, the slab of Lu₂O₃ has states deep in its gap, as a face that isn't fully reconstructed does. Its bare levels, the dipole and the work may therefore be far from a real surface's, and so may the line-up where the crystals hardly bond.", "The joined cell has rearranged, moving an atom of O in Lu₂O₃ by 2.4 Å, and another search could end elsewhere.", "Alone, the slab of Lu₂O₃ has rearranged, moving an atom of O by 2.7 Å, much as in the joined cell. Its bare levels are that slab's, and the work is measured against it."]}, "run_times": ["structure search with the learned potential PET-MAD and D3 (352 atoms): 1,139 s on 16 vCPUs (AMD EPYC).", "r²SCAN+rVV10 potentials and edges of a bulk crystal in our DFT code (4 atoms): 4 s on 16 vCPUs (AMD EPYC).", "HSE06 band edges of a bulk crystal in our DFT code (4 atoms): 8 s on 16 vCPUs (Intel Xeon).", "r²SCAN+rVV10 potentials and edges of a bulk crystal in our DFT code (40 atoms): 13 s on 16 vCPUs (AMD EPYC).", "HSE06 band edges of a bulk crystal in our DFT code (40 atoms): 102 s on 60 vCPUs (AMD EPYC).", "r²SCAN+rVV10 relaxation of a slab in our DFT code, 6 runs (160 to 352 atoms): 942 to 5,658 s each on 16 vCPUs (AMD EPYC, Intel Xeon).", "r²SCAN+rVV10 single point of a slab in our DFT code, 4 runs (160 to 352 atoms): 280 to 1,507 s each on 16 vCPUs (AMD EPYC).", "r²SCAN+rVV10 relaxation of a slab in our DFT code (192 atoms): 79 s on 16 vCPUs (Intel Xeon).", "r²SCAN+rVV10 single point of a slab in our DFT code (192 atoms): 46 s on 16 vCPUs (Intel Xeon)."]}